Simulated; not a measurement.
{"property": "how strain changes a point defect's energies", "host": "silicon", "formula": "Si", "defect": "Au on a site of Si paired with Sn on a site of Si", "symbol": "Au_Si–Sn_Si", "method": "Plane-wave PAW DFT, in a supercell of 256 sites with one k-point away from Γ, Gaussian smearing of 0.01 eV and no symmetry, at 0 K and without vibrations, dispersion or spin–orbit coupling. Each charge starts from its own lowest site, structure and spin, which a search of many sites, rebonded shapes and random moves had found in r²SCAN and HSE06, without strain and with an older build. Other low shapes or spins were tried again here, and any that came lower was taken. HSE06 relaxed the atoms to 0.005 eV/Å without strain, and to 0.01 at each strain of the series. DD-r²SCAN and r²SCAN each moved the atoms again, without strain. Each method has its own lattice and elastic constants, and its cutoff's middle is 390 eV in HSE06, 450 eV in DD-r²SCAN and 450 eV in r²SCAN. DD-r²SCAN is a dielectric-dependent global hybrid on r²SCAN, whose 8.5% of exact exchange is the inverse of r²SCAN's optical permittivity. G₀W₀ gives only the slope of the host's gap, on r²SCAN's orbitals and lattice and among 6×6×6 k-points, and warned that its gap or screening isn't converged. Each relaxed cell was searched for lower electronic states, with an open shell's net spin held. A strained one starts from the unstrained structure and magnetic order, so another form may come lower under strain. Dipoles come from the stress less the perfect supercell's, averaged over the defect's own symmetry. Charged formation energies have Kumagai and Oba's correction, with r²SCAN's static permittivity and its slope in the strain. Their dipoles take the band edge's own slope, in place of the program's estimated offset.", "known_error": "Against measurements, and as a share of their mean size, HSE06 missed the volumes of 12 dopants in Si, Ge, GaAs and diamond by 20% on average, the pressure shifts of 16 levels in Si, Ge, GaAs and InP by 19%, and the traceless dipoles of 6 defects in Si and diamond by 26%, with every clear sign right. Most of those levels' shifts are largely the band's own. No other host was checked, and so no oxide or nitride.", "definitions": "Strain and stress are positive in tension. The conventional cell's a lies along x and its b in the plane of x and y, and tensors are listed as xx, yy, zz, yz, xz and xy. The elastic dipole is minus the formation energy's slope in the strain, with the atoms' chemical potentials fixed. The relaxation volume is that energy's slope in the pressure, where 1 Å³ is 6.24 meV/GPa. It's the crystal's change of volume at a fixed number of sites. An atom's listed neighbours are only its nearest, and may leave out bonds that are over about a tenth longer. A charged defect's values depend on where its electrons go, and have the Fermi level tied to the valence band's top unless they name the conduction band. Where a strain splits either edge, dipoles and slopes take its mean, while the series takes the highest valence state and the lowest conduction one. Under biaxial strain the crystal is a film on the named plane with a free face, and under uniaxial stress a bar along the named direction with free sides, both by linear elasticity. Slopes are for the printed orientation under each equivalent plane or direction. The series takes at each sign the one that lowers the energy most, as if the defect could turn. Each charge is oriented and turned by itself, so the difference of two charges' printed slopes needn't be a level's.", "notes": ["At the charge +1: Another spin lay close in the search, so the spin is uncertain.", "At the charge 0: Another spin lay close in the search, so the spin is uncertain.", "At the charge -1: Another spin lay close in the search, so the spin is uncertain.", "At a biaxial strain of -1% in HSE06, the charge 0 may have changed its form, as its energy is 16 meV lower than the stresses account for."], "host_crystal": {"space_group": "Fd-3m", "a_b_c_Å": {"HSE06": [5.439, 5.439, 5.439], "DD-r²SCAN": [5.438, 5.438, 5.438], "r²SCAN": [5.444, 5.444, 5.444]}, "volume_per_atom_Å3": {"HSE06": 20.11, "DD-r²SCAN": 20.1, "r²SCAN": 20.17}, "bulk_modulus_GPa": {"HSE06": 98, "DD-r²SCAN": 99, "r²SCAN": 97}, "elastic_constants_in_HSE06_GPa": {"C11": 169, "C12": 63, "C44": 81}, "band_gap_eV": {"HSE06": 1.14, "DD-r²SCAN": 1.13, "r²SCAN": 0.77}, "gap_under_pressure_meV_per_GPa": {"HSE06": -17.8, "DD-r²SCAN": -17.0, "r²SCAN": -17.7, "G₀W₀": -15.4}, "dipole_to_add_per_unit_charge_for_the_conduction_band_in_HSE06_eV": [-1.7, -1.7, -1.7, 0.0, 0.0, 0.0]}, "states": [{"charge": 1, "net_spin_μB": 0, "structure_in_HSE06": {"point_group_within_0.04_Å": "m", "in_words": "One Sn has 3 Si at 2.54 to 2.56 Å and 1 Au at 2.70 Å, and lies on a site of Si, which in the perfect crystal has 4 neighbours at a mean 2.35 Å. One Au has 3 Si at 2.37 to 2.42 Å and 1 Sn at 2.70 Å, and lies 0.36 Å from a site of Si, which in the perfect crystal has 4 neighbours at a mean 2.35 Å.", "nearest_atoms_Å": ["Au -0.79 0.76 0.79", "Sn 0.79 -0.76 -0.79", "Si -1.96 -0.94 1.96", "Si 0.84 2.20 1.84", "Si -1.84 2.19 -0.84", "Si -0.71 -2.18 -2.26", "Si 2.26 -2.18 0.71", "Si 2.22 0.81 -2.22"]}, "elastic_dipole_eV": {"HSE06": [4.9, 15.3, 4.9, -4.9, -1.2, 4.9], "DD-r²SCAN": [4.9, 15.3, 4.9, -4.9, -1.1, 4.9], "r²SCAN": [5.0, 15.0, 5.0, -4.8, -1.0, 4.8]}, "relaxation_volume_Å3": {"HSE06": 13.6, "DD-r²SCAN": 13.6, "r²SCAN": 13.8}, "relaxation_volume_with_the_Fermi_level_at_the_conduction_band_Å3": {"HSE06": 10.8, "DD-r²SCAN": 10.8, "r²SCAN": 11.0}, "slopes_of_the_formation_energy": {"meV_per_%_of_biaxial_strain": {"(0 0 1), (1 0 0)": {"HSE06": -166, "DD-r²SCAN": -166, "r²SCAN": -164}, "(0 1 0)": {"HSE06": 16, "DD-r²SCAN": 14, "r²SCAN": 10}}, "meV_per_%_of_strain_under_uniaxial_stress": {"[1 1 0], [0 1 -1]": {"HSE06": -130, "DD-r²SCAN": -130, "r²SCAN": -128}, "[1 -1 0], [0 1 1]": {"HSE06": -25, "DD-r²SCAN": -25, "r²SCAN": -25}, "[1 0 -1]": {"HSE06": -5, "DD-r²SCAN": -5, "r²SCAN": -6}, "[1 0 1]": {"HSE06": 20, "DD-r²SCAN": 19, "r²SCAN": 15}}}}, {"charge": 0, "net_spin_μB": 1, "structure_in_HSE06": {"point_group_within_0.04_Å": "m", "in_words": "One Au has 3 Si at 2.37 to 2.43 Å and 1 Sn at 2.67 Å, and lies 0.38 Å from a site of Si, which in the perfect crystal has 4 neighbours at a mean 2.35 Å. One Sn has 3 Si at 2.54 to 2.55 Å and 1 Au at 2.67 Å, and lies on a site of Si, which in the perfect crystal has 4 neighbours at a mean 2.35 Å. The largest moments, in μB, are 0.22 on Si and 0.19 on Au.", "nearest_atoms_Å": ["Sn -0.76 0.76 0.80", "Au 0.76 -0.76 -0.80", "Si -0.93 -2.06 -1.83", "Si 2.06 0.93 -1.83", "Si 1.98 -1.99 0.90", "Si -2.22 2.22 -0.67", "Si 0.75 2.20 2.27", "Si -2.20 -0.75 2.27"]}, "Bader_charges_and_volumes_in_HSE06": "Au -1.13 e and 28.5 Å³; Sn +0.44 e and 24.8 Å³", "elastic_dipole_eV": {"HSE06": [10.2, 10.2, 4.9, -3.2, 3.2, 6.7], "DD-r²SCAN": [10.2, 10.2, 4.9, -3.2, 3.2, 6.7], "r²SCAN": [10.1, 10.1, 5.0, -3.1, 3.1, 6.6]}, "relaxation_volume_Å3": {"HSE06": 13.8, "DD-r²SCAN": 13.7, "r²SCAN": 13.9}, "slopes_of_the_formation_energy": {"meV_per_%_of_biaxial_strain": {"(0 0 1)": {"HSE06": -168, "DD-r²SCAN": -168, "r²SCAN": -166}, "(0 1 0), (1 0 0)": {"HSE06": -76, "DD-r²SCAN": -77, "r²SCAN": -77}}, "meV_per_%_of_strain_under_uniaxial_stress": {"[1 1 0]": {"HSE06": -150, "DD-r²SCAN": -150, "r²SCAN": -148}, "[1 -1 0]": {"HSE06": -7, "DD-r²SCAN": -7, "r²SCAN": -7}, "[1 0 -1], [0 1 1]": {"HSE06": -2, "DD-r²SCAN": -2, "r²SCAN": -3}, "[1 0 1], [0 1 -1]": {"HSE06": -69, "DD-r²SCAN": -70, "r²SCAN": -69}}}}, {"charge": -1, "net_spin_μB": 0, "structure_in_HSE06": {"point_group_within_0.04_Å": "m", "in_words": "One Sn has 3 Si at 2.53 to 2.56 Å and 1 Au at 2.63 Å, and lies on a site of Si, which in the perfect crystal has 4 neighbours at a mean 2.35 Å. One Au has 3 Si at 2.36 Å and 1 Sn at 2.63 Å, and lies 0.39 Å from a site of Si, which in the perfect crystal has 4 neighbours at a mean 2.35 Å.", "nearest_atoms_Å": ["Au -0.78 0.71 0.78", "Sn 0.78 -0.71 -0.78", "Si 0.96 1.84 1.92", "Si -1.92 1.83 -0.96", "Si -1.98 -0.94 1.98", "Si 2.27 0.68 -2.27", "Si -0.70 -2.24 -2.21", "Si 2.21 -2.24 0.70"]}, "Bader_charges_and_volumes_in_HSE06": "Sn +0.50 e and 24.3 Å³; Au -1.19 e and 28.3 Å³", "elastic_dipole_eV": {"HSE06": [9.8, 5.0, 9.8, -6.2, 3.5, 6.2], "DD-r²SCAN": [9.3, 6.2, 9.3, -6.1, 4.2, 6.1], "r²SCAN": [9.2, 6.2, 9.2, -6.0, 4.2, 6.0]}, "relaxation_volume_Å3": {"HSE06": 13.5, "DD-r²SCAN": 13.4, "r²SCAN": 13.6}, "relaxation_volume_with_the_Fermi_level_at_the_conduction_band_Å3": {"HSE06": 16.3, "DD-r²SCAN": 16.1, "r²SCAN": 16.4}, "slopes_of_the_formation_energy": {"meV_per_%_of_biaxial_strain": {"(0 0 1), (1 0 0)": {"HSE06": -75, "DD-r²SCAN": -87, "r²SCAN": -86}, "(0 1 0)": {"HSE06": -160, "DD-r²SCAN": -141, "r²SCAN": -139}}, "meV_per_%_of_strain_under_uniaxial_stress": {"[1 1 0], [0 1 -1]": {"HSE06": -101, "DD-r²SCAN": -106, "r²SCAN": -104}, "[1 -1 0], [0 1 1]": {"HSE06": 30, "DD-r²SCAN": 25, "r²SCAN": 23}, "[1 0 -1]": {"HSE06": -37, "DD-r²SCAN": -21, "r²SCAN": -21}, "[1 0 1]": {"HSE06": -112, "DD-r²SCAN": -111, "r²SCAN": -110}}}}], "levels": [{"transition": "(+1/0)", "above_the_valence_band_eV": {"HSE06": 0.34, "DD-r²SCAN": 0.31, "r²SCAN": 0.18}, "growth_of_its_distance_from_the_valence_band_meV_per_GPa": {"HSE06": 1, "DD-r²SCAN": 1, "r²SCAN": 0}, "growth_of_its_distance_from_the_conduction_band_meV_per_GPa": {"HSE06": -19, "DD-r²SCAN": -18, "r²SCAN": -18}}, {"transition": "(0/-1)", "above_the_valence_band_eV": {"HSE06": 0.77, "DD-r²SCAN": 0.77, "r²SCAN": 0.6}, "growth_of_its_distance_from_the_valence_band_meV_per_GPa": {"HSE06": -2, "DD-r²SCAN": -2, "r²SCAN": -2}, "growth_of_its_distance_from_the_conduction_band_meV_per_GPa": {"HSE06": -15, "DD-r²SCAN": -15, "r²SCAN": -16}}], "agreement_of_the_methods": "Each of the defect's volumes and slopes has 3 methods. Of the 22 that aren't close to zero, they agree on every sign, and their range is a median 2% of the largest size.", "series_in_HSE06": {"hydrostatic_pressure": {"volume_change_%": [-1.5, 0.0, 1.5], "pressure_GPa": [1.52, 0.0, -1.42], "band_gap_eV": [1.109, 1.136, 1.162], "charge_+1": {"change_in_formation_energy_meV": [127, 0, -124], "the_same_at_the_conduction_band_meV": [100, 0, -99], "mean_distance_from_Sn_to_its_3_nearest_Si_Å": [2.531, 2.542, 2.553], "mean_distance_from_Au_to_its_3_nearest_Si_Å": [2.389, 2.4, 2.41]}, "charge_0": {"change_in_formation_energy_meV": [128, 0, -126], "mean_distance_from_Au_to_its_3_nearest_Si_Å": [2.378, 2.387, 2.397], "mean_distance_from_Sn_to_its_3_nearest_Si_Å": [2.534, 2.544, 2.555]}, "charge_-1": {"change_in_formation_energy_meV": [124, 0, -123], "mean_distance_from_Sn_to_its_3_nearest_Si_Å": [2.538, 2.549, 2.56], "mean_distance_from_Au_to_its_3_nearest_Si_Å": [2.355, 2.363, 2.372]}, "(+1/0)_above_the_valence_band_eV": [0.341, 0.339, 0.338], "(0/-1)_above_the_valence_band_eV": [0.766, 0.771, 0.774]}, "biaxial_strain_on_(0 0 1)_unless_another_is_named": {"strain_%": [-2.0, -1.0, 0.0, 1.0, 2.0], "stress_GPa": [-3.92, -1.9, 0.0, 1.8, 3.49], "volume_change_per_unit_strain": 1.26, "band_gap_eV": [0.89, 1.015, 1.136, 0.965, 0.799], "rise_of_the_valence_top_beyond_its_mean_slope_meV": [97, 46, 0, 86, 169], "what_spin–orbit_coupling_would_add_to_that_rise_meV": [0, 0, 0, -14, -16], "charge_+1": {"plane": ["(0 1 0)", "(0 1 0)", null, "(0 0 1)", "(0 0 1)"], "change_in_formation_energy_meV": [-24, 6, 0, -93, -199], "the_same_at_the_conduction_band_meV": [-270, -115, 0, -264, -536], "mean_distance_from_Sn_to_its_3_nearest_Si_Å": [2.524, 2.533, 2.542, 2.551, 2.56], "mean_distance_from_Au_to_its_3_nearest_Si_Å": [2.385, 2.392, 2.4, 2.408, 2.417]}, "charge_0": {"plane": ["(0 1 0)", "(0 1 0)", null, "(0 0 1)", "(0 0 1)"], "change_in_formation_energy_meV": [-17, 13, 0, -183, -385], "mean_distance_from_Au_to_its_3_nearest_Si_Å": [2.372, 2.379, 2.387, 2.396, 2.404], "mean_distance_from_Sn_to_its_3_nearest_Si_Å": [2.528, 2.536, 2.544, 2.552, 2.56]}, "charge_-1": {"plane": ["(0 0 1)", "(0 0 1)", null, "(0 1 0)", "(0 1 0)"], "change_in_formation_energy_meV": [-58, -11, 0, -284, -593], "mean_distance_from_Sn_to_its_3_nearest_Si_Å": [2.534, 2.542, 2.549, 2.555, 2.562], "mean_distance_from_Au_to_its_3_nearest_Si_Å": [2.351, 2.357, 2.363, 2.373, 2.382]}, "(+1/0)_above_the_valence_band_eV": [0.346, 0.347, 0.339, 0.249, 0.153], "(0/-1)_above_the_valence_band_eV": [0.73, 0.747, 0.771, 0.67, 0.563]}, "uniaxial_stress_along_[1 1 0]_unless_another_is_named": {"strain_%": [-1.0, 0.0, 1.0], "stress_GPa": [-1.76, 0.0, 1.7], "volume_change_per_unit_strain": 0.59, "band_gap_eV": [1.027, 1.136, 1.048], "rise_of_the_valence_top_beyond_its_mean_slope_meV": [74, 0, 40], "what_spin–orbit_coupling_would_add_to_that_rise_meV": [-13, 0, -5], "charge_+1": {"direction": ["[1 0 1]", null, "[1 1 0]"], "change_in_formation_energy_meV": [48, 0, -123], "the_same_at_the_conduction_band_meV": [-61, 0, -211], "mean_distance_from_Sn_to_its_3_nearest_Si_Å": [2.536, 2.542, 2.549], "mean_distance_from_Au_to_its_3_nearest_Si_Å": [2.393, 2.4, 2.405]}, "charge_0": {"direction": ["[1 0 -1]", null, "[1 1 0]"], "change_in_formation_energy_meV": [-31, 0, -148], "mean_distance_from_Au_to_its_3_nearest_Si_Å": [2.386, 2.387, 2.393], "mean_distance_from_Sn_to_its_3_nearest_Si_Å": [2.542, 2.544, 2.55]}, "charge_-1": {"direction": ["[1 -1 0]", null, "[1 0 1]"], "change_in_formation_energy_meV": [-150, 0, -152], "mean_distance_from_Sn_to_its_3_nearest_Si_Å": [2.548, 2.549, 2.554], "mean_distance_from_Au_to_its_3_nearest_Si_Å": [2.362, 2.363, 2.369]}, "(+1/0)_above_the_valence_band_eV": [0.26, 0.339, 0.315], "(0/-1)_above_the_valence_band_eV": [0.652, 0.771, 0.767]}}, "run_times": ["r²SCAN relaxation and search for lower states of the perfect supercell, in the DFT code (256 atoms): 158 s on 16 vCPUs (AMD EPYC).", "r²SCAN relaxation, in the DFT code, 6 runs (256 atoms): 193 to 574 s each on 8 vCPUs (AMD EPYC 9755).", "HSE06 relaxation and search for lower states of the perfect supercell, in the DFT code (256 atoms): 30 s on one H200.", "HSE06 relaxation, in the DFT code, 6 runs (256 atoms): 15 to 30 s each on one H100.", "HSE06 relaxation and search for lower states, in the DFT code, 6 runs (256 atoms): 46 to 83 s each on one H100.", "HSE06 relaxations and searches for lower states under strain of the perfect supercell, in the DFT code, 3 runs (256 atoms): 59 to 105 s each on one H100.", "HSE06 relaxations and searches for lower states under strain of the perfect supercell, in the DFT code, 4 runs (256 atoms): 56 to 65 s each on one H200.", "HSE06 relaxations and searches for lower states under strain, in the DFT code, 3 runs (256 atoms): 310 to 321 s each on one H100.", "DD-r²SCAN relaxation and search for lower states of the perfect supercell, in the DFT code (256 atoms): 47 s on one H200.", "DD-r²SCAN relaxation and search for lower states, in the DFT code, 3 runs (256 atoms): 62 to 66 s each on one H100.", "r²SCAN relaxation and search for lower states, in the DFT code, 3 runs (256 atoms): 541 to 651 s each on 16 vCPUs (AMD EPYC 9755)."]}